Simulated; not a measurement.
{"series": "Adsorption of HexSH on metals with adsorbed O", "what_changes": "the metal, with its usual cover of O", "about": "These values are gathered from the members' own records, and the series may have further members that aren't given here. A pair of members is compared in the methods that have both. The methods disagree on it if two put it in opposite orders, each by more than any stated margin, and it's otherwise too close to tell if one is within that margin. Signs are counted likewise. A percentage is null where the mean size is within the margin. Agreement between methods doesn't show that they're right.", "quantities": [{"quantity": "adsorption energy, in eV", "methods_and_checks": ["Plane-wave PAW DFT, with one adsorbate in a periodic slab's cell. A learned potential proposed the poses, r²SCAN+rVV10 relaxed the best, and the other functionals took its lowest structure, which they relaxed again on metals and left as it was elsewhere, so another form may be lower in them. Each value is for the lowest structure found in which the adsorbate stays whole, counted from the clean slab and the free adsorbate, and is negative for binding. A member that reacted in every start, or in effect in its lowest structure, is missing. Reactions weren't searched for and no barrier was calculated, so a member with no remark on a lower product may be only metastable too. Members can also differ in their cell, as each one's coverage shows, and unlike surfaces in their slab's thickness and in how fully they're ended."], "members": [{"member": "Mo(110), with half a layer of O in threefold hollows (2×1)", "note": "0.9 per nm²; S bonded to the surface's Mo at 2.43 Å; the search also met a lower product of a reaction, at -2.77 eV in r²SCAN+rVV10; its class is unchecked against measurements", "r²SCAN+rVV10": -1.63, "rev-vdW-DF2": -1.43, "vdW-DF2": -1.02}, {"member": "Ru(0001), with a quarter layer of O in hcp hollows (2×2)", "note": "1.0 per nm²; S bonded to the surface's Ru at 2.40 Å, hydrogen-bonded; its class is unchecked against measurements", "r²SCAN+rVV10": -2.22, "rev-vdW-DF2": -1.93, "vdW-DF2": -1.42}, {"member": "W(110), with half a layer of O in threefold hollows (2×1)", "note": "0.9 per nm²; S bonded to the surface's W at 2.42 Å; the search also met a lower product of a reaction, at -2.98 eV in r²SCAN+rVV10; its class is unchecked against measurements", "r²SCAN+rVV10": -1.65, "rev-vdW-DF2": -1.42, "vdW-DF2": -0.95}], "agreement": {"margin": 0.05, "all methods": {"on_each_member's_sign": {"agree": 3, "disagree": 0}, "on_each_pair's_order": {"agree": 2, "disagree": 0, "too_close_to_tell": 1}}, "rev-vdW-DF2 against r²SCAN+rVV10": {"on_each_member's_sign": {"agree": 3, "disagree": 0}, "on_each_pair's_order": {"agree": 2, "disagree": 0, "too_close_to_tell": 1}, "mean_difference": 0.24, "mean_absolute_difference_as_percent_of_the_mean_size": 13.1, "mean_absolute_difference_in_changes_between_members_as_percent_of_their_mean_size": 15.3}, "vdW-DF2 against r²SCAN+rVV10": {"on_each_member's_sign": {"agree": 3, "disagree": 0}, "on_each_pair's_order": {"agree": 2, "disagree": 0, "too_close_to_tell": 1}, "mean_difference": 0.703, "mean_absolute_difference_as_percent_of_the_mean_size": 38.4, "mean_absolute_difference_in_changes_between_members_as_percent_of_their_mean_size": 32.2}}}]}